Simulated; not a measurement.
{"formula": "BaRhF6", "space_group": "R-3", "property": "a calculation that gave no result", "of": {"calculation": "magnetocrystalline anisotropy", "settings": {"functional": "r2SCAN", "self-consistent": false}}, "method": {"name": "magnetocrystalline anisotropy, for the crystal as relaxed in r²SCAN", "program": "dft"}, "notes": ["The remaining notes are on the crystal's structure and ground state.", "r²SCAN can choose the wrong magnetic order, or give one to a crystal that really has none."], "caution": "The crystal's structure or ground state is in some doubt; see the notes after the results.", "structure": {"cell": {"a": 7.378, "c": 7.194}, "sites": [["Ba", "3a", 0, 0, 0], ["Rh", "3b", 0, 0, 0.5], ["F", "18f", 0.0694, 0.2315, 0.6629]], "relaxed_in": "r²SCAN", "starting_structure": "a guess, made by putting other elements into another crystal's structure, and relaxing or resizing it with learned potentials"}, "ground_state": {"method": "r²SCAN", "program": "dft", "energy_above_hull_meV_per_atom": 0, "magnetic_order": "ferromagnetic", "kind_of_order_is_decided_in_this_method": false}, "notes_on_the_results": {"notes": ["The anisotropy is not settled, since second variation couldn't be solved, and self-consistent runs alone aren't made for an order of so low a symmetry. The finest k-mesh has 168 points, with a smearing of 0.05 eV.", "The remaining notes are on the crystal's structure and ground state.", "The magnetic order is undecided, since the lowest states are too close to rank with confidence.", "A distortion to a lower symmetry strains the crystal by up to 2.1% and shifts atoms by up to 0.02 Å, which is averaged out in the structure that is given.", "Without a U, the gap in r²SCAN of a compound with moments on an open d shell can be several times too narrow.", "The ground state leaves out spin–orbit coupling, which is strong on Rh, and can change or remove the moments, and with them the order and any gap."]}, "run_times": {"this_calculation": ["r²SCAN single point with force-theorem magnetic anisotropy, stopped by an error (8 atoms, 168 k-points, spin-polarised): 25 s on 16 vCPUs (AMD EPYC).", "r²SCAN single point (8 atoms, 168 k-points, spin-polarised): 47 s on 4 vCPUs (AMD EPYC).", "pymatgen, Ewald sums of magnetic dipoles: 1 s on 4 vCPUs (AMD EPYC).", "Together these used 9.9 vCPU-minutes."]}}